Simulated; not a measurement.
{"property": "segregation of a dopant, solute or vacancy to a planar fault", "host": "GaSb", "host_structure": "zinc-blende", "fault": "antiphase boundary on (1 1 0)", "guest": "interstitial Na, at a charge of +1", "series": ["Interstitials at the antiphase boundary on (1 1 0) in zinc-blende GaSb"], "definition": "A segregation energy is that of the cell with the guest at a site, less that with it at the reference, 7.6 Å from the fault's middle. A negative one means that the fault binds the guest. The two elements change places across the boundary, so that as built like atoms bond, as many of each. The cell has a uniform background of opposite charge, and no free carriers. The record is for this charge alone, which needn't be the stable one.", "method": "r²SCAN in VASP 6.6.1, with plane waves and PAW, in a fixed periodic cell of 128 sites, in which the faults lie 17 Å apart and the guest 10.6 Å from its images. The learned potential PET-MAD, which knows no charge, relaxed 30 starts, in the empty spheres and bonds near the fault and far from it. r²SCAN relaxed every atom from 23 starts, among them the potential's lowest forms, shaken and without symmetry. It took the PAW files Sb_GW, Ga and Na_pv, and our own optimiser moved the atoms. Any Bader charges are critic2's, on VASP's grid, and any moments are within the PAW spheres. The plane waves had a cutoff of 350 eV, with Gaussian smearing of 0.01 eV, and energies are taken to zero width. The k-mesh was 2×2×1, shifted off Γ. Each final structure was run with and without spin, unless it had closed shells and a gap of over 0.4 eV, and the lower state kept. HSE06 and PBEsol repeated the main sites as single points on r²SCAN's structures, at 350 and 350 eV. The structures were scaled by 0.999 for PBEsol, which brings the pure host to that functional's own volume. HSE06 began from r²SCAN's spin, at the one k-point (¼, ¼, ¼) and with a coarser grid for the orbitals, and its energies add r²SCAN's change from those to its own mesh and grid. There is no spin–orbit coupling, and no vibration or temperature. Neighbours are listed out to 3.24 Å, or to 1.22 times the nearest one's distance if that is more. The clean fault's and the perfect crystal's values are from smaller cells, with their own meshes and cutoffs. VASP's warning BRMIX is harmless where it comes from starting a charged cell with neutral atoms' densities.", "known_errors": "No segregation energy has been checked against a measurement. Wider or longer cells moved ten guests' energies by 0.003 eV (3%) on average, and at most by 0.019. A search with about three times the starts, and harder shakes, changed one of 32 cases drawn at random by over 0.01 eV: an interstitial H, by 0.08. None of those guests had a lone pair. Any checks and tests that are quoted were made in another program, our DFT code, on like cells. On 33 cases in semiconductors, the two programs' segregation energies differed on average by 0.005 eV (2%) in r²SCAN and 0.004 (2%) in HSE06, and at most by 0.04 of 1.5 eV.", "segregation_energy_on_the_lowest_site_found_in_the_fault's_own_layers_eV": {"r2SCAN": 0.053, "HSE06": 0.049, "PBEsol": 0.051}, "agreement": "The methods agree on the sign. They span 0.004, or 8% of their mean size.", "lowest_site_near_the_fault": {"height_ang": -3.25, "segregation_energy_eV": {"r2SCAN": -0.048, "HSE06": -0.053, "PBEsol": -0.048}}, "sites": [{"height_ang": 1.05, "segregation_energy_eV": {"r2SCAN": 0.154}, "r2SCAN": {"neighbours_ang": "1 Ga at 2.728, 1 Sb at 2.840, 2 Sb at 2.850, 1 Ga at 3.014, 2 Sb at 3.145, 2 Ga at 3.151, 1 Ga at 3.198", "bader_charge_e": 0.8, "gap_on_a_mesh_that_misses_the_band_edges_eV": 1.02}}, {"height_ang": 1.12, "segregation_energy_eV": {"r2SCAN": 0.053, "HSE06": 0.049, "PBEsol": 0.051}, "r2SCAN": {"neighbours_ang": "2 Ga at 2.756, 1 Ga at 2.785, 1 Sb at 2.884, 2 Ga at 3.061, 1 Sb at 3.073, 2 Sb at 3.091, 1 Sb at 3.151", "bader_charge_e": 0.8, "gap_on_a_mesh_that_misses_the_band_edges_eV": 1.04}}, {"height_ang": -3.25, "segregation_energy_eV": {"r2SCAN": -0.048, "HSE06": -0.053, "PBEsol": -0.048}, "r2SCAN": {"neighbours_ang": "2 Ga at 2.809, 1 Ga at 2.816, 1 Ga at 2.886, 2 Sb at 3.073, 1 Sb at 3.081, 2 Sb at 3.117, 1 Sb at 3.128", "bader_charge_e": 0.8, "gap_on_a_mesh_that_misses_the_band_edges_eV": 1.05}}, {"height_ang": 3.28, "segregation_energy_eV": {"r2SCAN": 0.428}, "r2SCAN": {"neighbours_ang": "1 Sb at 2.780, 2 Sb at 2.796, 1 Sb at 2.800, 2 Ga at 3.095, 1 Ga at 3.102, 1 Ga at 3.118, 1 Ga at 3.187, 1 Ga at 3.193", "bader_charge_e": 0.8, "gap_on_a_mesh_that_misses_the_band_edges_eV": 1.04}}, {"height_ang": -5.41, "segregation_energy_eV": {"r2SCAN": 0.284}, "r2SCAN": {"neighbours_ang": "2 Sb at 2.806, 1 Sb at 2.815, 1 Sb at 2.821, 1 Ga at 3.090, 2 Ga at 3.096, 3 Ga at 3.119", "bader_charge_e": 0.8, "gap_on_a_mesh_that_misses_the_band_edges_eV": 1.1}}, {"height_ang": 5.43, "segregation_energy_eV": {"r2SCAN": 0.013}, "r2SCAN": {"neighbours_ang": "3 Ga at 2.794, 1 Ga at 2.800, 1 Sb at 3.094, 2 Sb at 3.109, 3 Sb at 3.118", "bader_charge_e": 0.8, "gap_on_a_mesh_that_misses_the_band_edges_eV": 1.1}}, {"height_ang": 7.59, "role": "the reference", "stands_at_eV": 0.0, "r2SCAN": {"neighbours_ang": "2 Ga at 2.796, 1 Ga at 2.802, 1 Ga at 2.807, 1 Sb at 3.093, 4 Sb at 3.111, 1 Sb at 3.118", "bader_charge_e": 0.8, "gap_on_a_mesh_that_misses_the_band_edges_eV": 1.14}}, {"height_ang": -7.61, "segregation_energy_eV": {"r2SCAN": 0.305}, "r2SCAN": {"neighbours_ang": "3 Sb at 2.806, 1 Sb at 2.819, 1 Ga at 3.094, 2 Ga at 3.106, 2 Ga at 3.116, 1 Ga at 3.119", "bader_charge_e": 0.8, "gap_on_a_mesh_that_misses_the_band_edges_eV": 1.14}}], "clean_fault_r2SCAN": {"energy_mJ_per_m2": 201, "expansion_along_the_normal_ang": 0.016, "volume_for_each_site_ang3": 28.86}, "perfect_crystal_r2SCAN": {"space_group": "F-43m (216)", "unstrained_cell_to_which_the_indices_refer": {"a_ang": 6.133, "b_ang": 6.133, "c_ang": 6.133, "alpha": 90.0, "beta": 90.0, "gamma": 90.0}, "bulk_modulus_at_fixed_shape_and_sites_GPa": 54, "unstrained_gap_on_its_own_denser_mesh_eV": 0.44}, "structures_r2SCAN": {"about": "The atoms are those nearest the guest, in Å from it, with z along the fault's normal.", "cell_ang": [[8.673, -6.133, 0.0], [8.673, 6.133, 0.0], [0.0, 0.0, 34.724]], "at_a_height_of_1.12_ang": ["Na 0.000 0.000 0.000", "Ga 2.281 1.539 -0.141", "Ga -2.283 1.538 -0.143", "Ga -0.001 -1.561 2.306", "Sb 0.000 -1.597 -2.402", "Ga 2.184 0.045 -2.144", "Ga -2.185 0.045 -2.144", "Sb -0.001 3.073 0.050", "Sb 2.191 0.056 2.178", "Sb -2.192 0.056 2.178", "Sb -0.001 -3.150 0.053"], "at_the_reference": ["Na 0.000 0.000 0.000", "Ga 2.279 -1.620 0.003", "Ga -2.279 -1.620 0.003", "Ga 0.000 1.611 -2.292", "Ga 0.000 1.607 2.302", "Sb 0.000 3.093 0.007", "Sb 2.188 -0.021 -2.208", "Sb -2.189 -0.021 -2.208", "Sb -2.188 -0.023 2.213", "Sb 2.188 -0.023 2.214", "Sb 0.000 -3.118 0.008"]}, "run_times": ["r²SCAN relaxation of the perfect crystal, in VASP (2 atoms): 129 s on 16 vCPUs (AMD EPYC).", "a search of a boundary's structures on the learned potential PET-MAD (32 atoms): 47 s on 16 vCPUs (AMD EPYC).", "r²SCAN relaxation of a fault, with single points of it and of the perfect crystal, in VASP (32 atoms): 2,581 s on 32 vCPUs (AMD EPYC).", "a search of a guest's sites and forms on the learned potential PET-MAD (128 atoms): 94 s on 16 vCPUs (Intel Xeon).", "r²SCAN runs of the wide cell without a guest, in VASP, 2 runs (128 atoms): 468 to 2,312 s each on 32 vCPUs (AMD EPYC).", "r²SCAN relaxation and single point of a guest at one site, in VASP, 23 runs (129 atoms): 1,084 to 3,928 s each on 32 vCPUs (AMD EPYC, Intel Xeon).", "HSE06 single points on r²SCAN's structures, in VASP, 3 runs (129 atoms): 1,063 to 1,202 s each on 32 vCPUs (AMD EPYC, Intel Xeon).", "PBEsol search for the perfect crystal's volume, in VASP (2 atoms): 32 s on 16 vCPUs (AMD EPYC).", "PBEsol single points on r²SCAN's structures, in VASP, 3 runs (129 atoms): 163 to 176 s each on 32 vCPUs (Intel Xeon)."]}